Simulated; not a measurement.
{"title": "Diffusion of B through Os, as an interstitial", "series": ["B in elemental metals, between the sites", "Light impurities in Os, between the sites"], "method": "Plane-wave PAW DFT in VASP 6.6.1, in a neutral periodic cell of the ideal crystal, of fixed size, with no spin–orbit coupling. The supercells have no spin, though PBEsol tested the guest's main structures for a moment. The learned potentials PET-OMat-S 1.0 and PET-MAD-S 1.6 proposed structures and shaped the optimiser's steps, and give none of the values. r²SCAN relaxed them with quicker settings: a coarse 3×3×2 k-mesh, a smearing of 0.2 eV, a cutoff of 400 eV, and softer PAW datasets, some with fewer semicore shells. Those also gave the guest's force constants, by central differences with the host held still. Its final energies are single points at 500 eV, with the recommended or harder datasets, on a 5×5×5 mesh in the coarse mesh's density (Harris's energy), extrapolated from a smearing of 0.1 eV to none. For those each structure was given any symmetry that it had within 0.1 Å, and stretched to those datasets' lattice, which was relaxed at 800 eV. r²SCAN+rVV10, PBEsol and RPBE gave single points at those structures on the coarse mesh, stretched to each one's own lattice (for r²SCAN+rVV10 only to first order, by the pressure), and take r²SCAN's correction for the mesh and its force constants. Each relaxed its own gases and elements.", "search": "Between them the potentials found 4 forms and tried 31 paths. r²SCAN's runs on those that could matter numbered 7 for single points, 1 for relaxations and 4 for searches for saddles. Each new saddle that converged was followed down to its ends. Twenty random cases were searched again, harder and from another seed but with the same potentials. They gave no path that was over 0.02 eV (1%) lower. The guest may push out a host atom that stays near, but the crystal has no other defect. In a real film, grain boundaries are often much faster than the lattice.", "definitions": "A migration barrier is the highest saddle of the lowest path found on which the guest can travel without end in those directions, over its lowest form. Directions are on the conventional cell's three axes. The diffusivity is a lone interstitial's, from harmonic transition-state theory for each hop found, summed over the crystal's network of them. It counts only the guest's own vibrations, and leaves out the host's, tunnelling, recrossing, expansion, melting and changes of phase. The theory fails where a barrier is under a few kT, and an error of 0.1 eV is 0.75 decades at 400 °C. The activation energy and D₀ are those of the tangent to ln D against 1/kT. The permeability is the interstitials' steady flux times a film's thickness, with 1 bar of each named gas on one side and no guest on the other. It assumes a dilute solution, surfaces in equilibrium with the gases, and that no compound of the guest forms, so under a reactive gas it's only a coefficient, to be scaled down to the guest's real activity. A relaxation volume is the defect's swelling of the crystal at a fixed shape: the rise in the cell's pressure times its volume, over the bulk modulus for an even scaling of the perfect crystal. A free crystal's can differ much where the crystal is anisotropic or its atoms shift under pressure, and a small one even in sign. The strain energy is roughly what the even swelling would release, and hasn't been taken off.", "known_errors": "The main method was set against measurements of B, C, N or O in metals, few of which are the metals of chips: 17 activation energies were off by 11% on average (0.16 eV, at worst 0.59, and 8 too high), and their changes between hosts by 43%, with the right sign in 26 of the 27 large ones; 14 diffusivities were off by 1.3 decades on average (at worst 2.8, and 2 too high). That missed our marks for the diffusivities. Any other quantity here is unchecked. In tests, a still finer mesh moved barriers by up to 0.04 eV (3%) in eight cases, harder datasets at 600 eV by up to 0.01 eV (1%) in six, and a self-consistent density by as much in five. The fine mesh's own correction can be 0.2 eV (about 10%), so the path that the coarse one chose may not be quite the lowest. The cell's size wasn't tested. Relaxation volumes come from the coarse mesh, and were up to 12% off for five interstitials, and probably about 20% for copper's vacancy, though one doubtful test gave 50%. A hop that seemed to lie well under the highest had only one single point, which can miss its top.", "host": {"name": "Os", "structure": "hexagonal close-packed", "space_group": "P6_3/mmc (194)", "r²SCAN lattice constants, Å": [2.74, 2.74, 4.322], "r²SCAN bulk modulus, under a uniform stretch with no relaxation, GPa": 436, "supercell": "96 sites, about 11 Å or more from their images"}, "traps": "In r²SCAN, a vacancy binds this guest by 2.45 eV. Such traps lower the effective diffusivity, but not the steady permeation by interstitials.", "values": {"migration barrier along [0 0 1], eV": {"static": {"r²SCAN": 2.13, "r²SCAN+rVV10": 2.15, "PBEsol": 2.2, "RPBE": 2.04}, "with zero-point energies": {"r²SCAN": 2.1, "r²SCAN+rVV10": 2.13, "PBEsol": 2.17, "RPBE": 2.01}}, "migration barrier in all three dimensions, eV": {"static": {"r²SCAN": 2.48, "r²SCAN+rVV10": 2.53, "PBEsol": 2.54, "RPBE": 2.34}, "with zero-point energies": {"r²SCAN": 2.44, "r²SCAN+rVV10": 2.49, "PBEsol": 2.5, "RPBE": 2.3}}, "agreement": "r²SCAN, r²SCAN+rVV10, PBEsol and RPBE put the lowest static barrier from 2.04 to 2.20 eV, a spread of 8% of r²SCAN's value.", "diffusivity in the fastest direction": {"direction, in r²SCAN at 400 °C": "along [0 0 1]", "log₁₀ D, with D in m²/s": {"100 °C": {"r²SCAN": -34.9, "r²SCAN+rVV10": -35.2, "PBEsol": -35.8, "RPBE": -33.6}, "400 °C": {"r²SCAN": -22.1, "r²SCAN+rVV10": -22.3, "PBEsol": -22.6, "RPBE": -21.4}, "800 °C": {"r²SCAN": -16.1, "r²SCAN+rVV10": -16.2, "PBEsol": -16.4, "RPBE": -15.7}}, "activation energy at 400 °C, eV": {"r²SCAN": 2.13, "r²SCAN+rVV10": 2.15, "PBEsol": 2.2, "RPBE": 2.04}, "log₁₀ D₀ at 400 °C, with D₀ in m²/s": {"r²SCAN": -6.1, "r²SCAN+rVV10": -6.1, "PBEsol": -6.1, "RPBE": -6.1}}, "diffusivity in the slowest direction": {"direction, in r²SCAN at 400 °C": "within the (0 0 1) plane", "log₁₀ D, with D in m²/s": {"100 °C": {"r²SCAN": -39.2, "r²SCAN+rVV10": -39.8, "PBEsol": -40.1, "RPBE": -37.3}, "400 °C": {"r²SCAN": -24.3, "r²SCAN+rVV10": -24.7, "PBEsol": -24.8, "RPBE": -23.3}, "800 °C": {"r²SCAN": -17.4, "r²SCAN+rVV10": -17.7, "PBEsol": -17.8, "RPBE": -16.8}}, "activation energy at 400 °C, eV": {"r²SCAN": 2.47, "r²SCAN+rVV10": 2.52, "PBEsol": 2.54, "RPBE": 2.33}, "log₁₀ D₀ at 400 °C, with D₀ in m²/s": {"r²SCAN": -5.9, "r²SCAN+rVV10": -5.9, "PBEsol": -5.9, "RPBE": -5.9}}, "log₁₀ of the permeability in the fastest direction, in atoms m⁻¹ s⁻¹": {"under B₂H₆ and H₂": {"100 °C": {"r²SCAN": -28.6, "r²SCAN+rVV10": -28.2, "PBEsol": -28.8, "RPBE": -25.5}, "400 °C": {"r²SCAN": -3.5, "r²SCAN+rVV10": -3.4, "PBEsol": -3.7, "RPBE": -1.8}, "800 °C": {"r²SCAN": 8.2, "r²SCAN+rVV10": 8.3, "PBEsol": 8.0, "RPBE": 9.2}}}}, "the lowest form, in r²SCAN": {"form": "The guest lies 1.92 Å from the nearest site, which is one of Os.", "guest's nearest atoms' distances, Å": {"Os": [2.04, 2.04, 2.04, 2.04, 2.04, 2.04]}, "guest's Bader charge, e": -0.11, "guest's Bader volume, Å³": 5.3, "quanta of the guest's vibrations, meV": [89, 98, 98], "relaxation volume, Å³": 8.6, "strain energy of the fixed cell, eV": 0.08, "atoms around the guest (x y z from it, Å)": "Os 0.00 1.70 -1.13; Os -1.47 -0.85 -1.13; Os 1.47 -0.85 -1.13; Os -1.47 0.85 1.13; Os 1.47 0.85 1.13; Os 0.00 -1.70 1.13; Os -2.76 1.60 -1.10; Os 2.76 1.60 -1.10; Os 0.00 -3.19 -1.10; Os 0.00 3.19 1.10; Os 2.76 -1.60 1.10; Os -2.76 -1.60 1.10"}, "the highest saddle for travel along [0 0 1], in r²SCAN": {"on a hop in which": "the guest moves 2.16 Å", "form": "The guest lies 1.58 Å from the nearest site, which is one of Os.", "guest's nearest atoms' distances, Å": {"Os": [1.89, 1.89, 1.89]}, "guest's Bader charge, e": 0.92, "guest's Bader volume, Å³": 4.1, "quanta of the guest's vibrations across the path, meV": [116, 116], "relaxation volume, Å³": 10.6, "strain energy of the fixed cell, eV": 0.11, "atoms around the guest (x y z from it, Å)": "Os -1.64 0.95 0.00; Os 1.64 0.95 0.00; Os 0.00 -1.89 0.00; Os 0.00 1.59 -2.14; Os -1.38 -0.79 -2.14; Os 1.38 -0.79 -2.14; Os 0.00 1.59 2.14; Os -1.38 -0.79 2.14; Os 1.38 -0.79 2.14; Os 0.00 3.20 0.00; Os 2.78 -1.60 0.00; Os -2.78 -1.60 0.00"}, "the highest saddle for travel in all three dimensions, in r²SCAN": {"on a hop in which": "the guest moves 1.92 Å", "form": "The guest lies 1.57 Å from the nearest site, which is one of Os.", "guest's nearest atoms' distances, Å": {"Os": [1.89, 1.89, 1.92, 2.03]}, "guest's Bader charge, e": 0.7, "guest's Bader volume, Å³": 4.4, "quanta of the guest's vibrations across the path, meV": [100, 106], "relaxation volume, Å³": 11.8, "strain energy of the fixed cell, eV": 0.14, "atoms around the guest (x y z from it, Å)": "Os 0.24 1.73 0.73; Os -1.38 -1.08 0.73; Os 0.28 -0.16 -1.89; Os 1.68 -0.97 0.59; Os 0.21 -0.12 2.71; Os -2.50 1.45 0.56; Os -1.13 2.24 -1.62; Os -2.50 -0.14 -1.62; Os 1.60 2.25 -1.62; Os -1.15 -2.51 -1.62; Os 2.97 1.46 0.56; Os 0.22 -3.30 0.56; Os 1.60 -2.51 -1.62; Os 2.98 -0.13 -1.62"}, "path": {"about": "These hops can be repeated without end, with any steps between forms that differ by under 0.35 Å, which are taken to have no barrier and aren't listed. Energies here are r²SCAN's with the quicker settings, which can be 0.1 eV or more off, over form A, which is the lowest. A form with no energy wasn't fully relaxed in DFT, and its shape may be a learned potential's.", "forms": {"A": {"energy, eV": 0.0, "form": "The guest lies 1.92 Å from the nearest site, which is one of Os.", "guest's nearest atoms' distances, Å": {"Os": [2.04, 2.04, 2.04, 2.04, 2.04, 2.04]}}}, "hops": [{"from": "A", "to": "A", "in which": "the guest moves 2.16 Å", "top, eV": 2.06}]}, "run_times": ["a perfect crystal, relaxed in r²SCAN in VASP, 4 runs (2 to 12 atoms): 108 to 417 s each on 32 vCPUs (AMD EPYC, Intel Xeon).", "a perfect crystal, relaxed in PBEsol in VASP, 3 runs (2 to 12 atoms): 69 to 209 s each on 32 vCPUs (AMD EPYC, Intel Xeon).", "a perfect crystal, relaxed in RPBE in VASP, 3 runs (2 to 12 atoms): 114 to 324 s each on 32 vCPUs (AMD EPYC).", "a perfect crystal, relaxed in r²SCAN+rVV10 in VASP, 3 runs (2 to 12 atoms): 134 to 400 s each on 32 vCPUs (AMD EPYC, Intel Xeon).", "a reference gas, relaxed in r²SCAN in VASP, with its vibrations, 2 runs (2 to 8 atoms): 197 to 926 s each on 16 vCPUs (AMD EPYC).", "a reference gas, relaxed in PBEsol in VASP, with its vibrations, 2 runs (2 to 8 atoms): 195 to 347 s each on 16 vCPUs (AMD EPYC).", "a reference gas, relaxed in RPBE in VASP, with its vibrations, 2 runs (2 to 8 atoms): 90 to 338 s each on 16 vCPUs (AMD EPYC).", "a reference gas, relaxed in r²SCAN+rVV10 in VASP, with its vibrations, 2 runs (2 to 8 atoms): 550 to 2,376 s each on 16 vCPUs (AMD EPYC).", "single points in r²SCAN and r²SCAN+rVV10 in VASP, with Bader charges by critic2, and r²SCAN's levels on the fine mesh, 4 runs (96 to 97 atoms): 2,436 to 4,927 s each on 32 vCPUs (AMD EPYC, Intel Xeon).", "a PBEsol single point in VASP, on the coarse mesh, 4 runs (96 to 97 atoms): 888 to 1,777 s each on 16 vCPUs (AMD EPYC, Intel Xeon).", "a RPBE single point in VASP, on the coarse mesh, 4 runs (96 to 97 atoms): 1,015 to 1,489 s each on 16 vCPUs (AMD EPYC, Intel Xeon).", "a search for forms and paths with the learned potential PET-OMat-S 1.0, which only proposes structures (97 atoms): 193 s on 8 vCPUs (Intel Xeon).", "a search for forms and paths with the learned potential PET-MAD-S 1.6, which only proposes structures (97 atoms): 380 s on 8 vCPUs (Intel Xeon).", "the choice of the next runs, with any further paths from the learned potential PET-OMat-S 1.0, 6 runs: 1 to 2 s each on 4 vCPUs (AMD EPYC, Intel Xeon).", "a r²SCAN single point in VASP, to screen a proposed structure, 7 runs (97 atoms): 1,117 to 2,500 s each on 16 vCPUs (AMD EPYC, Intel Xeon).", "a r²SCAN relaxation in VASP, with the guest's force constants (97 atoms): 3,660 s on 32 vCPUs (AMD EPYC).", "a r²SCAN search for a saddle in VASP, with the guest's force constants and a descent to its ends, 4 runs (97 atoms): 6,901 to 42,189 s each on 32 vCPUs (AMD EPYC, Intel Xeon).", "PBEsol single points in VASP, with and without spin, 2 runs (97 atoms): 3,047 to 3,552 s each on 16 vCPUs (AMD EPYC)."]}